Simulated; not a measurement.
{"material": "amorphous Ge₁₉Si₁₂Te₃₅.₂Se₃₃.₈", "family": "chalcogenide glasses", "design": {"Ge": 19, "As": 0, "Sb": 0, "Si": 12, "Ga": 0, "chalcogens": {"Te": 51, "Se": 49}}, "nominal_atomic_percent": {"Ge": 19, "Si": 12, "Te": 35.19, "Se": 33.81}, "method": "One small cell of this glass, which a learned potential quenched from the melt. r²SCAN-D3 in the DFT code relaxed the atoms without spin, in a cell whose volume the potential had set, and HSE06 was run on the result. A gap lies between a cell's highest filled and lowest empty levels at Γ. The gap without tail states leaves about four orbitals per hundred atoms out of each band. The formation energy is from the elements' crystals, with no correction. The quench is many orders of magnitude faster than any real melt's, and the glass has no hydrogen or pores, so a deposited film may be denser or lighter. This composition may crystallise or unmix when it is really melted. In tests r²SCAN-D3 lowered the potential's resting cells by 20 to 75 meV/atom, so the potential's structures are approximate.", "check_against_measurements": "None of these values has been checked against measurements.", "atoms_in_the_cell": {"Ge": 15, "Se": 27, "Si": 9, "Te": 28}, "shows_crystalline_order": false, "formation_energy_ev_per_atom": -0.123, "r2scan_gap_ev": 0.762, "r2scan_gap_without_tail_states_ev": 1.297, "hse06_gap_ev": 1.176, "hse06_gap_without_tail_states_ev": 1.722, "relaxation": {"converged": true, "steps": 11, "energy_change_ev": -2.151, "largest_force_left_ev_per_angstrom": 0.058}, "structure_from_the_learned_potential": {"cubic_cell_side_angstrom": 13.892, "positions_angstrom": {"Ge": [[5.243, 12.996, 2.192], [12.031, 0.041, 4.539], [8.001, 0.251, 13.763], [1.043, 12.155, 7.732], [9.005, 10.897, 8.832], [11.913, 6.622, 13.047], [7.879, 12.682, 11.679], [4.494, 3.436, 5.643], [2.863, 7.24, 5.554], [11.129, 0.67, 12.012], [9.777, 7.006, 2.122], [9.459, 4.647, 8.571], [10.337, 9.025, 5.3], [0.118, 1.849, 9.159], [6.571, 11.745, 5.927]], "Se": [[7.733, 6.173, 7.983], [9.853, 6.82, 4.476], [5.343, 7.645, 5.247], [11.993, 1.329, 7.951], [1.818, 9.381, 11.172], [0.209, 1.324, 1.045], [3.216, 6.74, 9.309], [9.964, 4.467, 10.862], [11.44, 12.903, 2.447], [6.651, 4.047, 4.876], [1.256, 11.902, 1.361], [5.684, 12.788, 10.648], [5.16, 11.747, 0.164], [1.814, 8.435, 3.604], [3.722, 0.952, 2.063], [7.297, 9.531, 2.667], [6.614, 0.115, 6.62], [8.388, 2.675, 7.845], [11.356, 5.179, 7.247], [13.853, 7.619, 8.157], [0.68, 3.809, 7.923], [9.862, 1.769, 13.699], [6.076, 1.523, 13.052], [12.666, 9.736, 5.254], [2.656, 0.161, 12.426], [5.222, 7.796, 12.217], [4.748, 3.983, 7.943]], "Si": [[12.581, 9.402, 7.509], [6.875, 4.236, 7.144], [3.093, 7.502, 11.457], [5.253, 9.115, 3.548], [13.21, 13.117, 1.03], [2.104, 0.056, 0.757], [12.586, 3.285, 6.911], [1.863, 8.566, 9.033], [4.869, 13.52, 12.623]], "Te": [[8.894, 11.258, 4.582], [12.842, 11.355, 9.049], [2.145, 0.25, 8.96], [4.227, 0.831, 5.652], [5.938, 5.385, 11.631], [0.521, 12.798, 5.151], [7.633, 0.023, 2.47], [4.393, 11.439, 4.278], [10.548, 9.408, 1.444], [7.28, 7.004, 1.366], [1.373, 1.583, 4.929], [12.461, 2.736, 4.404], [8.685, 10.253, 11.444], [13.776, 5.639, 11.471], [12.223, 12.305, 12.746], [2.846, 10.246, 7.44], [9.448, 0.145, 10.087], [11.192, 5.075, 1.113], [2.616, 4.705, 4.453], [7.126, 4.526, 0.034], [13.178, 2.289, 11.57], [9.861, 6.964, 11.446], [6.573, 10.169, 7.957], [1.984, 5.981, 13.159], [10.206, 13.173, 6.238], [3.596, 8.195, 1.853], [10.212, 8.533, 7.937], [12.888, 8.815, 0.169]]}}, "structure_relaxed_by_dft": {"cubic_cell_side_angstrom": 13.892, "positions_angstrom": {"Ge": [[5.297, 12.888, 2.348], [12.027, 0.01, 4.573], [8.042, 0.077, 0.068], [0.754, 12.315, 7.701], [9.112, 11.094, 8.669], [12.144, 6.544, 12.827], [8.059, 12.555, 11.816], [4.446, 3.283, 5.455], [2.816, 7.032, 5.552], [11.085, 0.734, 12.109], [9.843, 6.881, 1.916], [9.304, 4.648, 8.563], [10.287, 8.928, 5.231], [13.721, 1.972, 9.376], [6.748, 11.772, 5.882]], "Se": [[7.64, 6.17, 7.798], [9.936, 6.763, 4.337], [5.24, 7.604, 5.31], [11.8, 1.36, 8.1], [1.808, 9.596, 11.325], [0.35, 1.279, 1.073], [3.403, 7.227, 9.271], [9.431, 4.42, 10.912], [11.502, 12.905, 2.451], [6.647, 3.835, 4.731], [1.181, 11.77, 1.34], [5.815, 12.432, 10.901], [5.275, 11.601, 0.376], [1.882, 8.224, 3.593], [3.645, 0.691, 2.296], [7.369, 9.45, 2.646], [6.91, 0.173, 5.894], [8.321, 2.678, 7.759], [11.249, 5.261, 7.372], [13.867, 7.72, 8.377], [0.466, 3.846, 8.031], [9.829, 1.669, 0.027], [6.104, 1.341, 13.296], [12.64, 9.529, 5.272], [2.782, 13.884, 12.501], [5.374, 8.469, 12.244], [4.669, 4.086, 7.695]], "Si": [[12.52, 9.355, 7.55], [6.806, 4.201, 6.969], [3.309, 7.851, 11.481], [5.361, 8.963, 3.526], [13.243, 13.132, 1.019], [2.153, 13.785, 0.802], [12.361, 3.289, 7.012], [1.809, 8.861, 9.154], [4.97, 13.345, 12.796]], "Te": [[8.964, 11.119, 4.315], [12.7, 11.353, 9.074], [1.766, 0.274, 9.144], [3.998, 0.737, 5.763], [6.431, 6.332, 11.327], [0.583, 12.923, 5.086], [7.668, 13.892, 2.711], [4.561, 11.308, 4.379], [10.448, 9.286, 1.051], [7.239, 6.472, 1.599], [1.394, 1.744, 5.067], [11.968, 2.714, 4.568], [9.127, 10.251, 11.244], [0.293, 5.666, 11.385], [12.175, 12.342, 12.775], [2.692, 10.573, 7.539], [9.256, 0.374, 10.284], [11.488, 5.067, 1.023], [2.594, 4.513, 4.185], [6.699, 4.684, 13.573], [12.818, 2.676, 11.722], [9.813, 6.886, 11.554], [6.578, 10.329, 7.976], [2.516, 5.94, 12.941], [10.402, 12.768, 6.235], [3.676, 8.277, 1.797], [10.117, 8.566, 7.874], [12.922, 8.798, 13.862]]}}, "run_times": ["a learned potential's quench at 0.5 K/ps in LAMMPS, 4 melts to a run, 4 runs (399 to 401 atoms): 6,802 to 7,122 s each on 4 vCPUs (AMD EPYC).", "a learned potential's quench of 6 small cells in LAMMPS (80 atoms): 249 s on 4 vCPUs (AMD EPYC).", "r²SCAN-D3 relaxation, 6 runs (77 to 80 atoms): 141 to 576 s each on 16 vCPUs (AMD EPYC).", "r²SCAN-D3 single point, 6 runs (77 to 80 atoms): 11 to 43 s each on 16 vCPUs (AMD EPYC, Intel Xeon).", "HSE06 single point, 6 runs (77 to 80 atoms): 36 to 48 s each on 16 vCPUs (AMD EPYC)."]}